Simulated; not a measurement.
{"formula": "K2Na3At5", "space_group": "C2/m", "property": "relaxed structure and formation energy", "method": {"name": "r²SCAN+rVV10", "program": "our DFT code", "known_error": "On compounds with a large volume per atom in our tests, it missed measured formation enthalpies by 0.06 eV per atom and volumes by 1.7% on average."}, "notes": ["A learned potential took the relaxation's first steps, and DFT finished it. No distortion of lower symmetry was looked for, except any that an order of spins or orbitals brings, so the crystal may be unstable against one.", "The values with spin–orbit coupling rest on a further run, with no atom moved. All the others leave it out. In our tests on six compounds, our DFT code and VASP differed by 0.01 eV per atom on average in the coupling's effect on the formation energy.", "The hull is built from a list of measured and predicted phases of these elements, in the same method. Most of those were relaxed by a learned potential and then loosely by DFT, which in a few left the potential's cell as it was.", "A label such as Na1 counts that element's sites, in the structure's order.", "The formation energy is relative to bcc K, bcc Na and solid At₂ (a calculated form, as the solid has never been made).", "Our list of phases has no other structure of this formula, so none was compared.", "Nearly all the compounds of At from which the hull is built are copies of like elements' compounds, so a missing competing phase is likelier than usual.", "Spin–orbit coupling, left out unless a result names it, is strong in At. In our r²SCAN tests it raised four astatides' formation energies by 0.2 eV per At atom, lowered KAtF₄'s by as much, and narrowed the astatides' gaps by up to 0.9 eV.", "Astatine has no stable isotope, so this crystal is radioactive.", "The gap in r²SCAN+rVV10 is typically 20 to 30% too narrow, by our tests.", "With spin–orbit coupling a gap in r²SCAN+rVV10 is usually too narrow, so it needn't be nearer the real one than the gap without."], "structure": {"cell": {"a": 17.189, "b": 4.74, "c": 12.31, "beta": 125.4}, "sites": [["K", "4i", 0.1693, 0, 0.7663], ["Na", "2a", 0, 0, 0], ["Na", "4i", 0.387, 0, 0.6282], ["At", "2d", 0, 0.5, 0.5], ["At", "4i", 0.198, 0, 0.3039], ["At", "4i", 0.4046, 0, 0.0806]], "relaxed_in": "r²SCAN+rVV10", "before_relaxation": {"source": "a guess, made by putting other elements into another crystal's structure, with its cell estimated from like compounds, by learned potentials and a fit to DFT's volumes", "space_group": "C2/m", "cell": {"a": 17.401, "b": 4.818, "c": 12.419, "beta": 125.66}, "sites": [["K", "4i", 0.1686, 0, 0.7666], ["Na", "2a", 0, 0, 0], ["Na", "4i", 0.3867, 0, 0.628], ["At", "2d", 0, 0.5, 0.5], ["At", "4i", 0.1982, 0, 0.3064], ["At", "4i", 0.4083, 0, 0.0794]]}}, "values": {"formation_energy_eV_per_atom": -1.321, "energy_above_hull_meV_per_atom": 32, "band_gap_eV": 3.07, "gap_is_direct": true, "least_direct_gap_eV": 3.07, "density_g_per_cm3": 4.86, "volume_Å3_per_atom": 40.87, "magnetic_order": "none", "formation_energy_with_spin_orbit_eV_per_atom": -1.208, "band_gap_with_spin_orbit_eV": 2.29, "least_direct_gap_with_spin_orbit_eV": 2.29, "dimensions_of_bonding": 3, "is_polar": false, "nearest_neighbours_Å": {"Na–At": 3.13, "K–At": 3.63}, "neighbours": {"K": "7 At at 3.63 to 3.72 Å", "Na1": "6 At (2 at 3.29 and 4 at 3.34 Å) [NaAt₆ octahedron]", "Na2": "5 At at 3.13 to 3.39 Å", "At1": "2 Na at 3.13 Å (180° apart) and 4 K at 3.71 Å", "At2": "4 Na (2 at 3.14, 1 at 3.29 and 1 at 3.39 Å) and 2 K at 3.72 Å", "At3": "3 Na (1 at 3.29 and 2 at 3.34 Å) and 3 K (1 at 3.63 and 2 at 3.68 Å)"}, "lowest_mixture_of_other_formulas": [{"formula": "NaAt", "space_group": "Fm-3m", "share_of_atoms": 0.6, "formation_energy_eV_per_atom": -1.26, "structure_is_by_analogy": true}, {"formula": "KAt", "space_group": "Fm-3m", "share_of_atoms": 0.4, "formation_energy_eV_per_atom": -1.491, "structure_is_by_analogy": true}], "energy_above_that_mixture_meV_per_atom": 32}, "notes_on_the_results": {"notes": ["The relaxed crystal is itself among the listed phases, one built by analogy with a form of K₂Na₃I₅.", "No moments survive from a start with parallel spins.", "The band gap is direct, at Γ."]}, "run_times": {"relaxation_and_ground_state": ["The learned potential PET-MAD, first guess at the structure, which DFT may not use (10 atoms): 14 s on 4 vCPUs (AMD EPYC).", "Our DFT code, r²SCAN+rVV10 single point, 2 runs (10 atoms, 24 k-points): 26 s and 1.7 min (spin-polarised) on 4 vCPUs (Intel Xeon).", "Our DFT code, r²SCAN+rVV10 relaxation, 2 runs (10 atoms): 17 s (108 k-points, 2 steps) and 5.8 min (24 k-points, 24 steps) on 16 vCPUs.", "Our DFT code, r²SCAN+rVV10 single point with band energies (10 atoms, 24 k-points, bands at 74 k-points): 36 s on 16 vCPUs (Intel Xeon).", "Our DFT code, r²SCAN+rVV10 single point with band energies (10 atoms, 24 k-points, bands at 5 k-points): 33 s on 4 vCPUs (Intel Xeon).", "Our DFT code, r²SCAN+rVV10+SOC single point with band energies, 2 runs (10 atoms, 24 k-points): 58 s (bands at 10 k-points) and 3.3 min (with a search for the band edges over many further k-points) on 16 vCPUs.", "Together these used 3.1 vCPU-hours."]}}